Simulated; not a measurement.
{"formula": "Y3SbO7", "space_group": "P-1", "property": "lattice thermal conductivity", "of": {"temperature_K": 300}, "method": {"name": "the phonons' Boltzmann equation with three-phonon, four-phonon and isotope scattering, and wave-like tunnelling between branches, on forces from r²SCAN", "program": "The DFT code, phono3py 4.13 and FourPhonon 1.3, with our own scripts for the force constants", "known_error": "In our test of r²SCAN near 300 K on 44 crystals that are bonded in three dimensions, it lay typically 13% above single crystals' measured values and 50% above polycrystals', and one in ten was off by a factor of 2."}, "notes": ["The crystal is taken as perfectly ordered, and any mixing of its elements on one kind of site, as in a solid solution, would usually lower the conductivity, and greatly if their masses differ widely.", "The conductivity is a mean over directions, for the perfect lattice as it is at 0 K, whether or not that survives to this temperature.", "The force constants were fitted to the forces in 142 randomly displaced supercells, with Born charges found by perturbation theory with r²SCAN.", "The strongest bonds set the cubic forces' share, which says little of a loosely held atom.", "The carriers' medians are weighted by the heat that each mode carries, and that of the free path needn't be the product of the other two. These medians follow whichever modes still carry the heat, so more scattering can raise them.", "Branches are counted from the lowest at each wavevector.", "The phonons' mesh has 343 wavevectors, and a listed mode's share of the heat is that of all its equivalent wavevectors together. The modes nearest Γ also stand for the longer waves that the mesh misses, so their shares, and those of the lowest frequencies, depend on the mesh.", "Tunnelling between branches is in the conductivity, and is left out of the shares of the heat and of the medians.", "An element's sites are numbered in the order in which the structure lists them.", "Wavevectors q are in the reciprocal axes of the conventional cell.", "The values leave out spin–orbit coupling.", "The remaining notes are on the crystal's structure and ground state.", "The gap in r²SCAN is typically 20 to 30% too narrow, by our tests."], "values": {"conductivity_W_per_m_K": 4.4, "conductivity_by_axis_W_per_m_K": {"a": 4.7, "b": 3.9, "c": 4.9}, "principal_conductivities_W_per_m_K": [3.5, 4.7, 5.1], "isotopically_pure_conductivity_W_per_m_K": 4.4, "conductivity_in_100_nm_grains_W_per_m_K": 2.9, "conductivity_by_axis_within_one_100_nm_grain_W_per_m_K": {"a": 2.9, "b": 2.7, "c": 3.2}, "frequency_below_which_heat_is_carried_in_100_nm_grains_cm-1": {"50%": 72, "90%": 275}, "percent_of_heat_by_the_lowest_three_branches_in_100_nm_grains": 65, "lattice_thermal_diffusivity_mm2_per_s": 1.8, "isochoric_heat_capacity_MJ_per_m3_K": 2.43, "heat_carriers": {"median_free_path_nm": 59, "median_speed_km_per_s": 3.7, "median_lifetime_ps": 14, "percent_of_heat_capacity_that_carries_half_the_heat": 0.31}, "frequency_below_which_heat_is_carried_cm-1": {"50%": 55, "90%": 183}, "percent_of_heat_by_frequency_cm-1": {"0 to 50": 37, "50 to 100": 42, "100 to 150": 8, "150 to 200": 5, "200 to 250": 2, "250 to 300": 1, "300 to 350": 1, "over 350": 5}, "percent_of_heat_by_branch": {"1": 18, "2": 37, "3": 24, "4": 1, "5": 1, "6": 1, "7 to 66": 17}, "modes_that_carry_the_most_heat": [{"branch": 3, "at": "q = (1/7, 0, 0)", "equivalent_wavevectors": 2, "frequency_cm-1": 53, "speed_km_per_s": 6.9, "lifetime_ps": 32, "percent_of_heat": 6.2}, {"branch": 2, "at": "q = (0, 0, 1/7)", "equivalent_wavevectors": 2, "frequency_cm-1": 27, "speed_km_per_s": 4.1, "lifetime_ps": 80, "percent_of_heat": 4.5}, {"branch": 3, "at": "q = (0, 0, 1/7)", "equivalent_wavevectors": 2, "frequency_cm-1": 47, "speed_km_per_s": 6.9, "lifetime_ps": 24, "percent_of_heat": 3.9}, {"branch": 2, "at": "q = (1/7, 1/7, 0)", "equivalent_wavevectors": 2, "frequency_cm-1": 41, "speed_km_per_s": 3.9, "lifetime_ps": 67, "percent_of_heat": 3.9}, {"branch": 3, "at": "q = (0, 1/7, 0)", "equivalent_wavevectors": 2, "frequency_cm-1": 50, "speed_km_per_s": 6.3, "lifetime_ps": 20, "percent_of_heat": 3.1}, {"branch": 2, "at": "q = (1/7, 0, −1/7)", "equivalent_wavevectors": 2, "frequency_cm-1": 39, "speed_km_per_s": 3.8, "lifetime_ps": 58, "percent_of_heat": 2.9}, {"branch": 2, "at": "q = (1/7, 0, 1/7)", "equivalent_wavevectors": 2, "frequency_cm-1": 40, "speed_km_per_s": 3.8, "lifetime_ps": 48, "percent_of_heat": 2.2}, {"branch": 3, "at": "q = (1/7, 0, −1/7)", "equivalent_wavevectors": 2, "frequency_cm-1": 71, "speed_km_per_s": 6.8, "lifetime_ps": 14, "percent_of_heat": 2.1}], "heat_capacity_weighted_anharmonic_linewidth_percent_of_frequency": 2.5, "cubic_forces_at_classical_thermal_displacements_percent_of_harmonic": 14, "four_phonon_percent_of_heat_carrying_phonons_scattering": 11, "tunnelling_percent_of_conductivity": 12}, "structure": {"cell": {"a": 6.373, "b": 6.429, "c": 7.508, "alpha": 73.21, "beta": 89.81, "gamma": 81.93}, "sites": [["Y", "2i", 0.262, 0.4721, 0.3858], ["Y", "2i", 0.2647, 0.4652, 0.8831], ["Y", "2i", 0.4602, 0.9947, 0.2514], ["Sb", "1a", 0, 0, 0], ["Sb", "1b", 0, 0, 0.5], ["O", "2i", 0.0713, 0.6684, 0.6106], ["O", "2i", 0.0758, 0.6788, 0.047], ["O", "2i", 0.0971, 0.9356, 0.2669], ["O", "2i", 0.2886, 0.0635, 0.5165], ["O", "2i", 0.2902, 0.0664, 0.9528], ["O", "2i", 0.4412, 0.3513, 0.1656], ["O", "2i", 0.4548, 0.3612, 0.6573]], "relaxed_in": "r²SCAN", "starting_structure": "a guess, made by putting other elements into another crystal's structure, and relaxing or resizing it with learned potentials"}, "ground_state": {"method": "r²SCAN", "program": "dft", "energy_above_hull_meV_per_atom": 0, "magnetic_order": "none"}, "notes_on_the_results": {"notes": ["The direction of the lowest principal value lies 23° from the normal to a and c.", "The conductivity would be 12% higher without four-phonon scattering, and unchanged in the relaxation-time approximation.", "Our own correction for the longest sound waves, which phono3py's mesh samples poorly, gives 18% of the conductivity.", "The grains' walls are taken to scatter every phonon. The conductivity in grains includes 0.55 W/(m K) of tunnelling, which was calculated again with the walls' scattering added to the modes' widths. The values by axis within one grain include tunnelling.", "Tunnelling isn't calculated again for the mean values without four-phonon scattering and with one isotope of each element, but is held at 0.55 W/(m K).", "By the fitted force constants, the lowest optical mode at Γ is 96 cm⁻¹, with 64% of its kinetic energy on Y (49% on Y1), 20% on Sb (14% on Sb1) and 16% on O; and the lowest mode of the waves that double the cell, at q = (1/2, 1/2, 1/2), is 62 cm⁻¹, with 46% of its kinetic energy on Y (32% on Y1), 42% on O (16% on O3 and 15% on O2) and 12% on Sb (12% on Sb2). A mode can be low because its atoms are heavy, so these shares needn't show which atom is held most loosely.", "A separate calculation of its harmonic spectrum, by frozen waves, found no imaginary mode at its own wavevectors."]}, "run_times": {"this_property": ["Drawing of randomly displaced supercells: 4 s on 4 vCPUs (AMD EPYC).", "r²SCAN single point, 112 runs: from 9 s (88 atoms, 4 k-points) to 54 s (110 atoms, 2×2×2 k-mesh) on 16 vCPUs (Intel Xeon), summing to 38 min.", "r²SCAN single point, 34 runs: from 17 s to 47 s (both of those: 66 atoms, 4 k-points) on 4 vCPUs (Intel Xeon), summing to 20 min.", "r²SCAN DFPT permittivity and Born charges with their ground state (22 atoms, 36 k-points, further k-points of its own for the field's response): 29 s on 16 vCPUs (Intel Xeon).", "phono3py and FourPhonon, phonon Boltzmann transport with three-phonon scattering and randomly sampled four-phonon processes, after a fit of force constants to given forces (22 atoms, 343 three-phonon q-points): 15 min on 16 vCPUs (Intel Xeon).", "Together these used 15 vCPU-hours."]}}